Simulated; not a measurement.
{"material": "Fm-3m TiC(100) on Pn-3m SiC₂N₄(100)", "family": "metals on semiconductors and insulators", "design": {"substrate": "SiC2N4", "film": "TiC", "fit": 1}, "method": "One abrupt interface between two stoichiometric slabs in vacuum, at 0 K, with the film strained to the substrate. Indices are on the axes of each space group's standard setting. Each crystal was relaxed beforehand in r²SCAN+rVV10 in VASP. The learned potential PET-MAD ranked its faces and endings, and with D3 chose the arrangement, and but for magnetic metals and some other magnets set the film's thinning and inner displacements and each slab's far face, which DFT holds as they are. r²SCAN+rVV10 in our DFT code (PAW, 480 eV, dipole correction) relaxed up to 6 Å on each side of the interface, and the same atoms of each slab alone, for up to three pairs of endings. The values are those of the pair with the highest work of separation less the cost of its two cuts, which is the potential's less what the bare slabs gain in DFT. Band edges are those of the unstrained bulk crystals in HSE06, plus any spin–orbit shift from r²SCAN in VASP, lined up by the atoms' potentials in each slab's middle, and followed to the interface along any field there.", "check_against_measurements": {"summary": "The barriers were compared with published measurements on 249 pairs, whatever face was measured and with a pair's two barriers related by its measured gap, and were 0.45 eV off for electrons and 0.53 for holes (root mean square), with the largest misses on wide gaps. Their differences between two substrates under one metal beat predicting none, though for electrons only narrowly without the gaps of over 5 eV, but those between two metals on one substrate didn't: they were 0.44 eV off against 0.38, though 70% of those measured at 0.2 eV or more had the right sign. The works were compared with those of 62 pairs, mostly from liquid drops on ceramics or glass and then raised by 28% (the median by which the solid metals' calculated surface energies exceed their liquids' measured surface tensions), and were 0.76 J/m² too high on average, most of all on nitrides, SiC and diamond, and their differences were worse than predicting none (1.04 against 0.54 J/m²). The dipole is unchecked. Where two metals' barriers were calculated to differ by 0.65 eV or more, the measured difference was typically a third of that, so a ranking of metals is the calculation's, and may not hold in real contacts. The 25 electron barriers that were calculated at 0.6 eV or less, with 1.5 eV or more for holes, were 0.5 eV too low on average. About a fifth of the library was added after this comparison: most of its magnets, ordered alloys and semimetals, every crystal of over 24 atoms, and those with Pr, Nd or a noble gas. Eleven electron barriers with those metals, seven of them Cr's, were then 0.77 eV off, or 0.43 without Cr on BN, which was 2.2 eV too low. Three more were stopped unfinished.", "properties": {"electron barrier": {"bar": "missed, with an error in a change of substrate of 0.63 eV, against a bar of 0.40 and 1.31 for predicting no change", "least_change_taken_as_resolved": "0.65 eV"}, "hole barrier": {"bar": "missed, with an error in a change of substrate of 0.80 eV, against a bar of 0.40 and 1.71 for predicting no change", "least_change_taken_as_resolved": "0.8 eV"}}, "failed": {"a barrier's change between two metals on one substrate": "an error of 0.44 eV, against a bar of 0.40 and 0.38 for predicting no change", "work of separation": "an error in a change of 1.04 J/m², against a bar of 0.45 and 0.54 for predicting no change"}}, "warnings": ["Nothing tests how far the two crystals would react in time, or whether this interface could be grown. Other faces, endings or oxygen contents can give very different values."], "caution": "Some of these results are doubtful; see the notes after them.", "substrate": {"formula": "SiC2N4", "space_group": "Pn-3m", "lattice_lengths_A": [6.639, 6.639, 6.639], "face": "(100)", "cells_in_the_ending": 1, "outer_planes_before_relaxing": "N, C at 0.7 Å, N at 1.4 Å, Si at 2.4 Å (the cut goes through a plane of N₂, and leaves it partly filled, with N)", "on_the_relaxed_bare_face": "each element's outermost atom lies at a depth of 0.0 Å for N, 0.1 Å for C and 0.9 Å for Si", "hse06_gap_eV": 5.56, "r2scan_rvv10_gap_without_spin_orbit_coupling_eV": 4.79, "spin_orbit_coupling_included": false, "bare_ionisation_energy_eV": 8.75, "bare_electron_affinity_eV": 3.19}, "film": {"formula": "TiC", "space_group": "Fm-3m", "lattice_lengths_A": [4.326, 4.326, 4.326], "face": "(100)", "cells_in_the_ending": 1, "outer_planes_before_relaxing": "TiC, TiC at 2.2 Å", "on_the_relaxed_bare_face": "each element's outermost atom lies at a depth of 0.0 Å for C and 0.1 Å for Ti", "note": "The lattice lengths are the unstrained crystal's, and the bare levels the strained film's.", "bare_work_function_eV": 4.53}, "fit": "5 cells of TiC(100) on 1 of SiC₂N₄(100), with [031] along [010], in 44.1 Å² and 102 atoms; the film is strained by −2.9% and −2.9% in the plane and +1.6% along its normal", "values": {"electron_barrier_eV": 3.62, "hole_barrier_eV": 1.95, "work_of_separation_J_per_m2": 1.18, "shortest_distance_across_A": 1.87, "interface_dipole_eV": -2.28}, "standard_errors": {"electron_barrier_eV": 0.05, "hole_barrier_eV": 0.05, "interface_dipole_eV": 0.05}, "definitions": {"electron_barrier_eV": "The substrate's conduction edge less the Fermi level.", "hole_barrier_eV": "The Fermi level less the substrate's valence edge.", "work_of_separation_J_per_m2": "The energy to part the interface into two relaxed slabs, with the film still strained.", "shortest_distance_across_A": "The shortest distance between an atom of the substrate and one of the film.", "interface_dipole_eV": "How far joining raises the film's levels against the substrate's, from where a common vacuum level puts them.", "standard_errors": "Rough allowances for tied endings, a field in a slab, charge in r²SCAN's bands or a semimetal's gap on the k-mesh. They aren't statistical, and leave out the method's own error."}, "search": ["the learned potential PET-MAD, with D3's dispersion, relaxed 32 placings, and has a work of separation of 0.47 J/m² for this one", "SiC₂N₄ ends, before relaxing and in one cell of its face, in N, C at 0.7 Å, N at 1.4 Å, Si at 2.4 Å (the cut goes through a plane of N₂, and leaves it partly filled, with N)", "TiC ends, before relaxing and in one cell of its face, in TiC, TiC at 2.2 Å"], "other_endings": [], "bonding": "shortest distance across 1.87 Å (C–Si, the film's atom first); contacts within 1.17 times their covalent radii and 0.7 Å of both atoms' shortest: C–Si 2.3 per nm² at 1.87 Å, Ti–N 4.5 per nm² at 2.09–2.32 Å, Ti–C 4.5 per nm² at 2.65–2.67 Å", "structure": {"cell_A": [[6.639, 0.0, 0.0], [0.0, 6.639, 0.0], [0.0, 0.0, 44.8]], "symbols": "N C N Si N N C C N N Si N N C C N N Si N N C C N N Si N N C C N N Si N N C C N N Si N C N Ti C Ti C Ti C Ti C Ti C Ti C Ti C Ti C Ti C Ti C Ti C Ti C Ti C Ti C Ti C Ti C Ti C Ti C Ti C Ti C Ti C Ti C Ti C Ti C Ti C Ti C Ti C Ti C Ti C Ti C", "substrate_atoms": 42, "positions_from_the_learned_potential_A": [[6.25, 0.35, 6.52], [5.96, 1.15, 7.33], [5.72, 2.09, 8.19], [4.47, 2.38, 9.15], [3.15, 1.41, 9.38], [4.36, 3.82, 10.0], [2.1, 1.26, 9.97], [5.11, 4.78, 10.15], [1.06, 1.09, 10.52], [5.75, 5.76, 10.33], [0.05, 0.04, 11.4], [5.67, 0.97, 12.33], [0.97, 5.67, 12.33], [4.98, 1.66, 13.03], [1.66, 4.98, 13.03], [4.29, 2.35, 13.72], [2.35, 4.29, 13.72], [3.32, 3.32, 14.69], [2.35, 2.35, 15.65], [4.29, 4.29, 15.65], [1.66, 1.66, 16.35], [4.98, 4.98, 16.35], [0.97, 0.97, 17.04], [5.67, 5.67, 17.04], [0.0, 0.0, 18.01], [5.67, 0.97, 18.97], [0.97, 5.67, 18.97], [4.98, 1.66, 19.67], [1.66, 4.98, 19.67], [4.29, 2.35, 20.36], [2.35, 4.29, 20.36], [3.18, 3.18, 21.25], [2.08, 2.11, 22.0], [4.01, 4.02, 22.52], [1.88, 1.09, 22.59], [5.0, 4.6, 22.83], [1.7, 0.05, 23.21], [5.99, 5.26, 23.13], [0.85, 5.42, 23.75], [1.53, 4.44, 24.84], [2.11, 3.31, 24.89], [2.67, 2.28, 25.01], [6.0, 5.49, 38.17], [0.02, 0.85, 38.28], [0.02, 0.85, 36.05], [6.0, 5.49, 36.07], [5.99, 5.5, 33.88], [0.02, 0.85, 33.89], [0.02, 0.85, 31.69], [6.0, 5.49, 31.69], [6.0, 5.49, 29.53], [0.02, 0.84, 29.51], [0.01, 0.86, 27.43], [5.99, 5.5, 27.27], [0.68, 2.84, 38.17], [1.35, 4.83, 38.28], [1.35, 4.83, 36.05], [0.68, 2.84, 36.07], [0.68, 2.84, 33.88], [1.35, 4.83, 33.89], [1.35, 4.83, 31.69], [0.68, 2.84, 31.7], [0.7, 2.84, 29.51], [1.35, 4.83, 29.49], [1.34, 4.84, 27.32], [0.67, 2.83, 27.35], [3.34, 4.17, 38.17], [4.0, 6.16, 38.28], [4.0, 6.16, 36.05], [3.34, 4.17, 36.07], [3.34, 4.17, 33.88], [4.0, 6.16, 33.89], [4.0, 6.16, 31.69], [3.34, 4.17, 31.69], [3.32, 4.16, 29.5], [4.0, 6.16, 29.51], [4.01, 6.15, 27.41], [3.35, 4.18, 27.35], [4.67, 1.51, 38.17], [5.33, 3.5, 38.28], [5.33, 3.5, 36.05], [4.67, 1.51, 36.07], [4.67, 1.51, 33.88], [5.33, 3.5, 33.89], [5.33, 3.5, 31.69], [4.67, 1.51, 31.69], [4.65, 1.52, 29.52], [5.33, 3.5, 29.51], [5.33, 3.5, 27.42], [4.67, 1.51, 27.32], [2.01, 0.18, 38.17], [2.68, 2.18, 38.28], [2.68, 2.18, 36.05], [2.01, 0.18, 36.07], [2.01, 0.18, 33.88], [2.68, 2.17, 33.89], [2.67, 2.18, 31.69], [2.01, 0.18, 31.69], [2.01, 0.19, 29.51], [2.67, 2.17, 29.5], [2.68, 2.16, 27.24], [2.01, 0.18, 27.3]], "relaxed_positions_A": [[6.25, 0.35, 6.52], [5.96, 1.15, 7.33], [5.72, 2.09, 8.19], [4.47, 2.38, 9.15], [3.15, 1.41, 9.38], [4.36, 3.82, 10.0], [2.1, 1.26, 9.97], [5.11, 4.78, 10.15], [1.06, 1.09, 10.52], [5.75, 5.76, 10.33], [0.05, 0.04, 11.4], [5.67, 0.97, 12.33], [0.97, 5.67, 12.33], [4.98, 1.66, 13.03], [1.66, 4.98, 13.03], [4.29, 2.35, 13.72], [2.35, 4.29, 13.72], [3.32, 3.32, 14.69], [2.35, 2.35, 15.65], [4.29, 4.29, 15.65], [1.66, 1.66, 16.35], [4.98, 4.98, 16.35], [0.97, 0.97, 17.04], [5.67, 5.67, 17.04], [0.0, 0.0, 18.01], [5.67, 0.97, 18.97], [0.97, 5.67, 18.97], [4.98, 1.66, 19.67], [1.66, 4.98, 19.67], [4.29, 2.35, 20.36], [2.35, 4.29, 20.36], [3.32, 3.31, 21.33], [2.25, 2.29, 22.17], [4.39, 4.34, 22.15], [1.55, 1.74, 22.98], [5.18, 4.87, 22.89], [0.78, 1.22, 23.78], [5.97, 5.41, 23.63], [0.52, 6.3, 24.47], [2.06, 5.54, 24.36], [2.6, 4.41, 24.41], [3.22, 3.39, 24.5], [6.77, 6.42, 37.5], [0.79, 1.78, 37.61], [0.79, 1.78, 35.37], [6.77, 6.42, 35.4], [6.77, 6.42, 33.2], [0.8, 1.78, 33.22], [0.79, 1.78, 31.03], [6.77, 6.42, 31.0], [6.78, 6.43, 28.89], [0.79, 1.76, 28.79], [0.79, 1.8, 26.66], [6.76, 6.43, 26.29], [1.46, 3.77, 37.5], [2.12, 5.76, 37.61], [2.12, 5.76, 35.37], [1.46, 3.77, 35.4], [1.46, 3.77, 33.2], [2.12, 5.76, 33.22], [2.13, 5.76, 31.03], [1.46, 3.76, 31.02], [1.47, 3.77, 28.83], [2.11, 5.76, 28.82], [2.16, 5.77, 26.66], [1.42, 3.75, 26.69], [4.11, 5.1, 37.5], [4.78, 7.09, 37.61], [4.78, 7.09, 35.37], [4.11, 5.1, 35.4], [4.11, 5.1, 33.2], [4.78, 7.09, 33.22], [4.77, 7.09, 31.03], [4.11, 5.1, 31.02], [4.11, 5.09, 28.84], [4.79, 7.09, 28.8], [4.76, 7.09, 26.7], [4.12, 5.12, 26.68], [5.44, 2.44, 37.5], [6.11, 4.43, 37.61], [6.11, 4.43, 35.37], [5.44, 2.44, 35.4], [5.44, 2.44, 33.2], [6.11, 4.43, 33.22], [6.11, 4.43, 31.03], [5.45, 2.44, 31.01], [5.43, 2.44, 28.84], [6.1, 4.44, 28.81], [6.1, 4.41, 26.71], [5.44, 2.46, 26.61], [2.79, 1.11, 37.5], [3.45, 3.1, 37.61], [3.45, 3.1, 35.37], [2.79, 1.11, 35.4], [2.79, 1.11, 33.2], [3.45, 3.1, 33.22], [3.45, 3.1, 31.02], [2.79, 1.11, 31.01], [2.78, 1.12, 28.84], [3.45, 3.1, 28.83], [3.45, 3.1, 26.55], [2.81, 1.11, 26.63]], "largest_force_eV_per_A": 0.017}, "notes_on_the_results": {"known_limit": "Against measurements of liquid metals on crystals with a gap, this method's works of separation did worse than predicting no change. They are those of ideal, clean faces, and can be many times the measured ones, above all on diamond, SiC and nitrides. ", "warnings": ["The slab of SiC₂N₄ carries a field, by which its levels are put 0.36 eV higher at the interface than in its middle. The values are less sure for that.", "Alone, the slab of SiC₂N₄ has states deep in its gap, as a face that isn't fully reconstructed does. Its bare levels, the dipole and the work may therefore be far from a real surface's, and so may the line-up where the crystals hardly bond.", "The joined cell has rearranged, moving an atom of N in SiC₂N₄ by 2.8 Å, and another search could end elsewhere.", "Alone, the slab of SiC₂N₄ has rearranged, moving an atom of N by 2.9 Å. Its bare levels are that slab's, and the work is measured against it."]}, "run_times": ["structure search with the learned potential PET-MAD and D3 (102 atoms): 290 s on 16 vCPUs (AMD EPYC).", "r²SCAN+rVV10 potentials and edges of a bulk crystal in our DFT code (14 atoms): 5 s on 16 vCPUs (AMD EPYC).", "HSE06 band edges of a bulk crystal in our DFT code (14 atoms): 7 s on 16 vCPUs (AMD EPYC).", "r²SCAN+rVV10 relaxation of a slab in our DFT code, 4 runs (42 to 102 atoms): 78 to 1,730 s each on 16 vCPUs (Intel Xeon).", "r²SCAN+rVV10 single point of a slab in our DFT code, 3 runs (42 to 102 atoms): 45 to 418 s each on 16 vCPUs (Intel Xeon)."]}